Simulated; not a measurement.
{"material": "F-43m NiMnSb(110) on Pnma GdScO₃(001)", "family": "metals on semiconductors and insulators", "design": {"substrate": "GdScO3", "film": "NiMnSb", "fit": 1}, "method": "One abrupt interface between two stoichiometric slabs in vacuum, at 0 K, with the film strained to the substrate. Indices are on the axes of each space group's standard setting. Each crystal was relaxed beforehand in r²SCAN+rVV10 in VASP. The learned potential PET-MAD ranked its faces and endings, and with D3 chose the arrangement, and but for magnetic metals and some other magnets set the film's thinning and inner displacements and each slab's far face, which DFT holds as they are. r²SCAN+rVV10 in our DFT code (PAW, 480 eV, dipole correction) relaxed up to 6 Å on each side of the interface, and the same atoms of each slab alone, for up to three pairs of endings. The values are those of the pair with the highest work of separation less the cost of its two cuts, which is the potential's less what the bare slabs gain in DFT. Band edges are those of the unstrained bulk crystals in HSE06, plus any spin–orbit shift from r²SCAN in VASP, lined up by the atoms' potentials in each slab's middle, and followed to the interface along any field there.", "check_against_measurements": {"summary": "The barriers were compared with published measurements on 249 pairs, whatever face was measured and with a pair's two barriers related by its measured gap, and were 0.45 eV off for electrons and 0.53 for holes (root mean square), with the largest misses on wide gaps. Their differences between two substrates under one metal beat predicting none, though for electrons only narrowly without the gaps of over 5 eV, but those between two metals on one substrate didn't: they were 0.44 eV off against 0.38, though 70% of those measured at 0.2 eV or more had the right sign. The works were compared with those of 62 pairs, mostly from liquid drops on ceramics or glass and then raised by 28% (the median by which the solid metals' calculated surface energies exceed their liquids' measured surface tensions), and were 0.76 J/m² too high on average, most of all on nitrides, SiC and diamond, and their differences were worse than predicting none (1.04 against 0.54 J/m²). The dipole is unchecked. Where two metals' barriers were calculated to differ by 0.65 eV or more, the measured difference was typically a third of that, so a ranking of metals is the calculation's, and may not hold in real contacts. The 25 electron barriers that were calculated at 0.6 eV or less, with 1.5 eV or more for holes, were 0.5 eV too low on average. About a fifth of the library was added after this comparison: most of its magnets, ordered alloys and semimetals, every crystal of over 24 atoms, and those with Pr, Nd or a noble gas. Eleven electron barriers with those metals, seven of them Cr's, were then 0.77 eV off, or 0.43 without Cr on BN, which was 2.2 eV too low. Three more were stopped unfinished.", "properties": {"electron barrier": {"bar": "missed, with an error in a change of substrate of 0.63 eV, against a bar of 0.40 and 1.31 for predicting no change", "least_change_taken_as_resolved": "0.65 eV"}, "hole barrier": {"bar": "missed, with an error in a change of substrate of 0.80 eV, against a bar of 0.40 and 1.71 for predicting no change", "least_change_taken_as_resolved": "0.8 eV"}}, "failed": {"a barrier's change between two metals on one substrate": "an error of 0.44 eV, against a bar of 0.40 and 0.38 for predicting no change", "work of separation": "an error in a change of 1.04 J/m², against a bar of 0.45 and 0.54 for predicting no change"}}, "known_limit": "Against measurements of liquid metals on crystals with a gap, this method's works of separation did worse than predicting no change. They are those of ideal, clean faces, and can be many times the measured ones, above all on diamond, SiC and nitrides. Where our DFT code holds a lanthanide's 4f shell in the core, it uses pslibrary's PAW files with an added f projector. That projector was set by agreement with VASP, so a repeat in VASP isn't wholly independent.", "warnings": ["r²SCAN often makes a magnetic metal's moments too large, as it may NiMnSb's.", "The 4f electrons of Gd are held in the core, as for a trivalent atom, by pslibrary's PAW files with an added f projector that was set by agreement with VASP.", "Nothing tests how far the two crystals would react in time, or whether this interface could be grown. Other faces, endings or oxygen contents can give very different values."], "substrate": {"formula": "GdScO3", "space_group": "Pnma", "lattice_lengths_A": [5.74, 7.91, 5.451], "face": "(001)", "cells_in_the_ending": 1, "outer_planes_before_relaxing": "O₂, O at 0.4 Å, Gd₂Sc₂ at 1.0 Å, O at 1.7 Å", "on_the_relaxed_bare_face": "each element's outermost atom lies at a depth of 0.0 Å for O, 0.7 Å for Gd and 0.8 Å for Sc", "hse06_gap_eV": 6.28, "r2scan_rvv10_gap_without_spin_orbit_coupling_eV": 5.03, "spin_orbit_coupling_included": true, "bare_ionisation_energy_eV": 6.68, "bare_electron_affinity_eV": 0.4}, "film": {"formula": "NiMnSb", "space_group": "F-43m", "lattice_lengths_A": [5.867, 5.867, 5.867], "face": "(110)", "cells_in_the_ending": 1, "outer_planes_before_relaxing": "NiMnSb, NiMnSb at 2.1 Å", "on_the_relaxed_bare_face": "each element's outermost atom lies at a depth of 0.0 Å for Sb, 0.1 Å for Mn and 0.2 Å for Ni", "note": "The lattice lengths are the unstrained crystal's, and the bare levels the strained film's.", "bare_work_function_eV": 4.54}, "fit": "2 cells of NiMnSb(110) on 1 of GdScO₃(001), with [001] along [100], in 45.4 Å² and 106 atoms; the film is strained by −2.1% and −4.7% in the plane and +3.8% along its normal", "values": {"electron_barrier_eV": 3.5, "hole_barrier_eV": 2.78, "work_of_separation_J_per_m2": 1.69, "shortest_distance_across_A": 1.9, "interface_dipole_eV": 0.63}, "standard_errors": {}, "definitions": {"electron_barrier_eV": "The substrate's conduction edge less the Fermi level.", "hole_barrier_eV": "The Fermi level less the substrate's valence edge.", "work_of_separation_J_per_m2": "The energy to part the interface into two relaxed slabs, with the film still strained.", "shortest_distance_across_A": "The shortest distance between an atom of the substrate and one of the film.", "interface_dipole_eV": "How far joining raises the film's levels against the substrate's, from where a common vacuum level puts them."}, "search": ["the learned potential PET-MAD, with D3's dispersion, relaxed 32 placings, and has a work of separation of 2.53 J/m² for this one", "GdScO₃ ends, before relaxing and in one cell of its face, in O₂, O at 0.4 Å, Gd₂Sc₂ at 1.0 Å, O at 1.7 Å", "NiMnSb ends, before relaxing and in one cell of its face, in NiMnSb, NiMnSb at 2.1 Å", "the potential has no spin, and was given Y in place of Gd and Ti in place of Mn", "in the search, magnetic NiMnSb kept its bulk's structure throughout"], "other_endings": [], "bonding": "shortest distance across 1.90 Å (Mn–O, the film's atom first); contacts within 1.17 times their covalent radii and 0.7 Å of both atoms' shortest: Mn–O 4.4 per nm² at 1.90 Å, Ni–Gd 4.4 per nm² at 2.84–3.07 Å, Sb–Sc 4.4 per nm² at 3.16 Å", "magnetism": ["bulk NiMnSb is ferromagnetic, with 3.9 µB on Mn and 4.0 µB for each formula unit, which came lowest from 9 collinear starts in VASP's r²SCAN before it was relaxed, by 77 meV for each magnetic atom; longer and non-collinear orders weren't tried, and the real crystal's may differ", "in our DFT code's spheres, which differ from VASP's, its magnetic atoms nearest the interface have 3.2 µB on Mn, against 3.9 µB on Mn at the bare face; inside the slab they have 3.8 µB on Mn", "with spins started as in the bulk, the joined cell has 48.1 µB, and its parts 49.0"], "moments_of_the_structures_atoms_bohr_magnetons": [0.0, 0.0, 0.0, -0.0, -0.0, -0.0, -0.0, -0.0, 0.0, 0.0, -0.0, -0.0, 0.0, -0.0, -0.0, -0.0, 0.0, -0.0, 0.0, 0.0, -0.0, -0.0, 0.0, 0.0, 0.0, 0.0, -0.0, -0.0, 0.0, 0.0, -0.0, -0.0, 0.0, 0.0, 0.0, 0.0, 0.0, 0.0, -0.0, -0.0, 0.0, 0.0, 0.0, 0.0, 0.0, 0.0, -0.0, 0.0, 0.0, 0.0, -0.0, -0.0, -0.0, 0.0, 0.0, 0.0, 0.0, 0.0, -0.0, -0.0, 0.0, 0.0, 0.0, -0.01, 0.0, 0.0, 0.01, -0.0, 0.04, 0.04, 3.91, 0.16, -0.09, 3.76, 0.2, -0.04, 3.75, 0.25, -0.05, 3.75, 0.23, -0.06, 3.73, 0.12, -0.05, 3.25, 0.17, -0.06, 3.9, 0.16, -0.09, 3.76, 0.2, -0.04, 3.75, 0.25, -0.05, 3.75, 0.24, -0.06, 3.73, 0.12, -0.05, 3.25, 0.16, -0.06], "structure": {"cell_A": [[5.74, 0.0, 0.0], [0.0, 7.91, 0.0], [0.0, 0.0, 44.8]], "symbols": "O O O Gd Sc Sc Gd O O O O O O Gd Sc Sc Gd O O O O O O Gd Sc Sc Gd O O O O O O Gd Sc Sc Gd O O O O O O Gd Sc Sc Gd O O O O O O Gd Sc Sc Gd O O O O O O Gd Sc Sc Gd O O O Mn Ni Sb Mn Ni Sb Mn Ni Sb Mn Ni Sb Mn Ni Sb Mn Ni Sb Mn Ni Sb Mn Ni Sb Mn Ni Sb Mn Ni Sb Mn Ni Sb Mn Ni Sb", "substrate_atoms": 70, "positions_from_the_learned_potential_A": [[2.09, 3.77, 7.1], [2.09, 0.19, 7.1], [0.33, 5.93, 7.36], [3.09, 1.98, 7.83], [0.23, 7.87, 7.88], [0.22, 4.0, 7.87], [2.61, 5.93, 7.88], [5.37, 1.98, 8.15], [4.08, 4.5, 8.94], [4.08, 7.36, 8.94], [1.09, 4.39, 9.63], [1.09, 7.46, 9.63], [2.53, 1.98, 9.9], [5.37, 5.93, 10.41], [2.91, 7.89, 10.57], [2.91, 3.97, 10.57], [0.37, 1.98, 10.69], [3.21, 5.93, 11.28], [4.62, 3.38, 11.62], [4.62, 0.58, 11.62], [1.76, 3.44, 12.23], [1.76, 0.51, 12.23], [0.3, 5.93, 12.59], [3.23, 1.98, 13.17], [0.0, 0.0, 13.27], [0.0, 3.95, 13.27], [2.51, 5.93, 13.37], [5.44, 1.98, 13.95], [3.98, 4.47, 14.31], [3.98, 7.4, 14.31], [1.11, 4.47, 14.96], [1.11, 7.4, 14.96], [2.57, 1.98, 15.32], [5.38, 5.93, 15.9], [2.87, 0.0, 16.0], [2.87, 3.95, 16.0], [0.36, 1.98, 16.1], [3.17, 5.93, 16.68], [4.63, 3.44, 17.04], [4.63, 0.51, 17.04], [1.76, 3.44, 17.68], [1.76, 0.51, 17.68], [0.3, 5.93, 18.04], [3.23, 1.98, 18.62], [0.0, 0.0, 18.72], [0.0, 3.95, 18.72], [2.51, 5.93, 18.82], [5.44, 1.98, 19.4], [3.98, 4.47, 19.76], [3.98, 7.4, 19.76], [1.16, 4.5, 20.38], [1.16, 7.36, 20.38], [2.55, 1.98, 20.8], [5.39, 5.93, 21.33], [2.88, 7.9, 21.42], [2.88, 3.96, 21.43], [0.34, 1.98, 21.53], [3.2, 5.93, 22.13], [4.8, 3.68, 22.25], [4.8, 0.27, 22.25], [1.81, 3.51, 23.21], [1.82, 0.43, 23.22], [0.37, 5.93, 23.62], [3.07, 1.98, 24.29], [5.67, 0.03, 24.03], [5.67, 3.92, 24.03], [2.57, 5.94, 24.19], [5.31, 1.98, 24.27], [3.85, 4.19, 25.07], [3.86, 7.68, 25.07], [0.87, 1.98, 37.7], [5.17, 0.0, 37.7], [3.74, 1.98, 37.7], [3.74, 0.0, 35.55], [2.3, 1.98, 35.55], [0.87, 0.0, 35.55], [0.87, 1.98, 33.4], [5.17, 0.0, 33.4], [3.74, 1.98, 33.4], [3.74, 0.0, 31.25], [2.3, 1.98, 31.25], [0.87, 0.0, 31.25], [0.87, 1.98, 29.09], [5.17, 0.0, 29.09], [3.74, 1.98, 29.09], [3.74, 0.0, 26.94], [2.3, 1.98, 26.94], [0.87, 0.0, 26.94], [0.87, 5.94, 37.7], [5.17, 3.96, 37.7], [3.74, 5.94, 37.7], [3.74, 3.96, 35.55], [2.3, 5.94, 35.55], [0.87, 3.96, 35.55], [0.87, 5.94, 33.4], [5.17, 3.96, 33.4], [3.74, 5.94, 33.4], [3.74, 3.96, 31.25], [2.3, 5.94, 31.25], [0.87, 3.96, 31.25], [0.87, 5.94, 29.09], [5.17, 3.96, 29.09], [3.74, 5.94, 29.09], [3.74, 3.96, 26.94], [2.3, 5.94, 26.94], [0.87, 3.96, 26.94]], "relaxed_positions_A": [[2.09, 3.77, 7.1], [2.09, 0.19, 7.1], [0.33, 5.93, 7.36], [3.09, 1.98, 7.83], [0.23, 7.87, 7.88], [0.22, 4.0, 7.87], [2.61, 5.93, 7.88], [5.37, 1.98, 8.15], [4.08, 4.5, 8.94], [4.08, 7.36, 8.94], [1.09, 4.39, 9.63], [1.09, 7.46, 9.63], [2.53, 1.98, 9.9], [5.37, 5.93, 10.41], [2.91, 7.89, 10.57], [2.91, 3.97, 10.57], [0.37, 1.98, 10.69], [3.21, 5.93, 11.28], [4.62, 3.38, 11.62], [4.62, 0.58, 11.62], [1.76, 3.44, 12.23], [1.76, 0.51, 12.23], [0.3, 5.93, 12.59], [3.23, 1.98, 13.17], [0.0, 0.0, 13.27], [0.0, 3.95, 13.27], [2.51, 5.93, 13.37], [5.44, 1.98, 13.95], [3.98, 4.47, 14.31], [3.98, 7.4, 14.31], [1.11, 4.47, 14.96], [1.11, 7.4, 14.96], [2.57, 1.98, 15.32], [5.38, 5.93, 15.9], [2.87, 0.0, 16.0], [2.87, 3.95, 16.0], [0.36, 1.98, 16.1], [3.17, 5.93, 16.68], [4.63, 3.44, 17.04], [4.63, 0.51, 17.04], [1.76, 3.44, 17.68], [1.76, 0.51, 17.68], [0.3, 5.93, 18.04], [3.23, 1.98, 18.62], [0.0, 0.0, 18.72], [0.0, 3.95, 18.72], [2.51, 5.93, 18.82], [5.44, 1.98, 19.4], [3.98, 4.47, 19.76], [3.98, 7.4, 19.76], [1.15, 4.48, 20.37], [1.15, 7.38, 20.37], [2.56, 1.98, 20.81], [5.36, 5.93, 21.33], [2.86, 7.92, 21.42], [2.86, 3.94, 21.42], [0.34, 1.98, 21.58], [3.12, 5.93, 22.09], [4.75, 3.7, 22.27], [4.75, 0.25, 22.27], [1.75, 3.5, 23.19], [1.75, 0.46, 23.19], [0.3, 5.93, 23.64], [3.02, 1.98, 24.37], [5.59, 0.02, 24.06], [5.59, 3.94, 24.06], [2.52, 5.93, 24.14], [5.27, 1.98, 24.29], [3.77, 4.24, 25.03], [3.77, 7.63, 25.03], [0.9, 1.98, 37.71], [5.21, 0.0, 37.71], [3.77, 1.98, 37.71], [3.77, 0.0, 35.56], [2.34, 1.98, 35.56], [0.9, 0.0, 35.56], [0.9, 1.98, 33.41], [5.21, 0.0, 33.41], [3.77, 1.98, 33.41], [3.81, 0.0, 31.26], [2.36, 1.98, 31.29], [0.87, 0.01, 31.28], [0.95, 1.98, 29.16], [5.23, 0.01, 29.16], [3.77, 1.98, 29.16], [3.85, -0.01, 26.91], [2.39, 1.98, 27.14], [0.9, 0.03, 27.03], [0.9, 5.94, 37.71], [5.21, 3.96, 37.71], [3.77, 5.94, 37.71], [3.77, 3.96, 35.56], [2.34, 5.94, 35.56], [0.9, 3.96, 35.56], [0.9, 5.94, 33.41], [5.21, 3.96, 33.41], [3.77, 5.94, 33.41], [3.81, 3.96, 31.26], [2.36, 5.94, 31.3], [0.87, 3.96, 31.28], [0.95, 5.94, 29.17], [5.23, 3.95, 29.16], [3.78, 5.94, 29.17], [3.85, 3.97, 26.91], [2.33, 5.94, 27.21], [0.9, 3.93, 27.03]], "largest_force_eV_per_A": 0.066}, "run_times": ["structure search with the learned potential PET-MAD and D3 (106 atoms): 273 s on 16 vCPUs (AMD EPYC).", "r²SCAN+rVV10 potentials and edges of a bulk crystal in our DFT code (20 atoms): 10 s on 16 vCPUs (AMD EPYC).", "HSE06 band edges of a bulk crystal in our DFT code (20 atoms): 62 s on 60 vCPUs (AMD EPYC).", "r²SCAN+rVV10 relaxation of a slab in our DFT code, 2 runs (70 to 106 atoms): 183 to 2,654 s each on 16 vCPUs (AMD EPYC).", "r²SCAN+rVV10 single point of a slab in our DFT code (106 atoms): 325 s on 60 vCPUs (AMD EPYC).", "r²SCAN+rVV10 single point of a slab in our DFT code (70 atoms): 205 s on 16 vCPUs (AMD EPYC).", "r²SCAN+rVV10 relaxation of a slab in our DFT code (36 atoms): 120 s on 16 vCPUs (AMD EPYC).", "r²SCAN+rVV10 single point of a slab in our DFT code (36 atoms): 51 s on 16 vCPUs (AMD EPYC)."]}